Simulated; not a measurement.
{"reaction": "IrCl3 + SiH2Cl2 → IrH(SiHCl2)Cl3", "what": "Oxidative addition in the gas: the metal inserts into the Si–H bond of SiH2Cl2.", "about": "One reaction of two uncharged molecules in the gas. The first is a precursor for atomic layer or chemical vapour deposition, a fragment of one or the product of its earlier exchanges, and the other a co-reactant, etchant, by-product or radical that it may meet. Such reactions run where doses overlap, and are only analogues of those on a surface. The reaction was listed by rule, so the same pair may react faster in another way, and its molecules may never have been made. Each is taken as a monomer, though some, such as BH3 and many of Al's, dimerise. Formulas show which atoms are joined, and no multiple bonds.", "method": {"program": "PySCF 2.15.1, in Gaussian basis sets with density fitting. Elements beyond Kr have scalar-relativistic core potentials, and lighter ones no relativity.", "search": "The learned potential OrbMol-v2 searched each molecule's shapes, conformers and spins. It sought the path from random guesses with the bonds half made, and by drawing the free molecules together, and followed each saddle down on both sides. Isomers of one complex are taken to interconvert freely.", "structures": "The lowest few forms of each molecule and the lowest path's saddles were relaxed in ωB97X-D3(BJ), in def2-TZVP with def2-SVP on C and H. So were that path's intermediates, and the reactants' complex and the deepest one where the potential binds them by over 34 kJ/mol, in one whole spin. That functional also gave the harmonic vibrations (by finite differences), the dipoles, the Mayer bond orders and the Hirshfeld charges, whose free atoms are spherical, spin-restricted Hartree–Fock ones.", "energies": "Single points on those structures in def2-TZVPD, with no counterpoise correction. ωB97M-V is the main method, and each molecule has the spin that is lowest in it. Open shells are unrestricted, and so is a singlet saddle, pair's complex or molecule with a partly filled d shell, where ωB97X-D3(BJ) finds that lower. Those states were tested for stability only in that functional, from which the others start. The d⁰ molecules of Cr, Ru and Os were tested too, unless a doubt says otherwise, but are taken as open shells only where all four functionals prefer that by 8 kJ/mol or more, since exact exchange favours it. Other singlet molecules are restricted and untested. r²SCAN has no exact exchange, and usually puts barriers too low. Spin–orbit coupling is left out, but for the levels of free O, OH and halogen atoms, which are from separate first-order PBE0 runs in our DFT code.", "CCSD(T)": "On restricted Hartree–Fock orbitals with a frozen core, in def2-TZVPP, plus MP2's change on going to def2-QZVPP. It isn't extrapolated to a complete basis. Transition metals' outer s and p shells, and the d shells of Ga to Br and In to I, are correlated in these valence bases with no counterpoise correction, which overbinds their saddles and complexes (by up to 26 kJ/mol, or 39%, in a few tests in MP2).", "thermal_terms": "Ideal gases at 1 bar, of rigid rotors with unscaled harmonic vibrations, each in one conformer. The entropy of modes under about 100 cm⁻¹ is damped by Grimme's formula. All the methods share these terms.", "rates": "Transition-state theory from the free reactants over each saddle, with Eckart's tunnelling. That is in series with their meeting, as hard spheres 5 Å across, and with the products' parting, by detailed balance with such a meeting (or for a single product, with its falling apart at kT/h). They're forward rates, in the limit of high pressure, with any complex in a steady state. An error of 10 kJ/mol changes one eightfold at 300 °C. The shared entropies' error can be tenfold too, and isn't in the spread."}, "known_errors": ["Against measurements on small molecules, ωB97M-V missed three of our five marks. Its reaction enthalpies are off by 7 kJ/mol on average (8%) in 27 cases with no transition metal, which passed, and by 20 (24%) in 14 with one, which missed. Its 16 rates of abstraction are off threefold on average, which passed. Its 12 other rates are off twentyfold, and their changes between like cases by 106%, which missed. The worst are its only two of transition metals: Ti(NMe2)4 with NH3 is ten million times too slow, for no known reason, and Fe(CO)4 with H2, which changes spin, 20,000 times too fast. Its 20 activation energies are off by 7 kJ/mol (42%), which missed. In that order CCSD(T), which lacks that Ti case, is off by 6%, 16%, elevenfold, eightfold and 21%. Four more cases have no calculated rate. Nearly all the rates are of silanes and germanes, and none is of Mo, W, Ru, Rh or Ir, nor of an exchange between centres, a silylation, an addition to an oxo or a transfer of O.", "In 47 random cases with a rate, most of them small, a separate search from other random starts gave one over ten times higher in 1 (2%), by 300,000 times, and over ten times lower in 2.", "DFT refines only the potential's lowest saddle for a stage, unless that fails. "], "caution": "Some of these results are doubtful; see the notes after them.", "molecules": {"IrCl3": {"spin": "triplet", "other_spins_over_it_kJ_mol": {"singlet": {"ωB97M-V": 14.1, "PW6B95-D3(BJ)": 18.3, "PBE0-D3(BJ)": 24.4, "r²SCAN-D4": 32.8}}, "charges_e": ["Ir +0.28"], "dipole_D": 1.08, "symmetry_number": 2}, "SiH2Cl2": {"spin": "singlet", "reacting_bonds": ["Si–H 1.47 Å, order 0.94"], "charges_e": ["Si +0.35"], "dipole_D": 1.23, "symmetry_number": 2}, "IrH(SiHCl2)Cl3": {"spin": "triplet", "reacting_bonds": ["Ir–Si 2.40 Å, order 0.72", "Ir–H 1.61 Å, order 0.64"], "charges_e": ["Ir +0.23"], "dipole_D": 2.3, "symmetry_number": 1}}, "the_parted_bond_in_the_product": "Si–H 1.97 Å, order 0.27", "reaction_enthalpy_at_298_K_kJ_mol": {"ωB97M-V": -94.2, "PW6B95-D3(BJ)": -103.7, "PBE0-D3(BJ)": -116.6, "r²SCAN-D4": -128.1, "CCSD(T)": -107.2, "range": "33.9 kJ/mol, 31% of their mean size", "signs": "agree"}, "of_which_zero_point_kJ_mol": 4.5, "reaction_entropy_at_298_K_J_mol_K": -166.8, "ωB97M-V_reaction_free_energy_at_1_bar_kJ_mol": {"100 °C": -31.2, "200 °C": -13.7, "300 °C": 3.7, "400 °C": 21.0}, "paths": [{"whole_spin": "triplet", "tries": 192, "path": "The lowest that one search found. A lower one may exist.", "another_search": "Those tries were in two searches, of which the other gave a path that DFT didn't confirm whole.", "stages": [{"saddle_between": "the reactants' complex and an intermediate with both the old and the new bonds, by descents in DFT", "imaginary_mode_cm-1": "96i", "enthalpy_over_the_free_reactants_at_298_K_kJ_mol": {"ωB97M-V": -40.7, "PW6B95-D3(BJ)": -35.7, "PBE0-D3(BJ)": -36.0, "r²SCAN-D4": -29.6, "CCSD(T)": -24.2, "range": "16.5 kJ/mol, 50% of their mean size", "signs": "agree"}, "of_which_zero_point_kJ_mol": 2.3, "entropy_at_298_K_J_mol_K": -175.9, "parting": ["Si–H 1.49 Å, order 0.88"], "forming": ["Ir–Si 2.96 Å, order 0.08", "Ir–H 2.29 Å, order 0.07"], "other_bonds_between_the_two": ["Ir–Cl 2.51 Å, order 0.33"], "charge_on_the_first_reactants_atoms_e": -0.26, "spin_on_them": 1.91, "structure_Å": "Ir 0.00 0.00 0.00; Cl 0.88 1.04 1.73; Cl -1.23 1.80 -0.53; Cl 1.34 -1.79 0.31; Cl -1.46 -1.42 -1.46; Si 0.18 -1.15 -2.73; H 0.95 -2.39 -2.79; H 0.89 0.01 -2.11; Cl -0.52 -0.60 -4.54"}, {"saddle_between": "an intermediate with both the old and the new bonds and the product, by descents in DFT", "imaginary_mode_cm-1": "444i", "enthalpy_over_the_free_reactants_at_298_K_kJ_mol": {"ωB97M-V": -62.9, "PW6B95-D3(BJ)": -66.1, "PBE0-D3(BJ)": -77.5, "r²SCAN-D4": -83.1, "CCSD(T)": -57.9, "range": "25.2 kJ/mol, 36% of their mean size", "signs": "agree"}, "of_which_zero_point_kJ_mol": -0.4, "entropy_at_298_K_J_mol_K": -175.3, "parting": ["Si–H 1.70 Å, order 0.47"], "forming": ["Ir–Si 2.35 Å, order 0.65", "Ir–H 1.69 Å, order 0.45"], "charge_on_the_first_reactants_atoms_e": -0.2, "spin_on_them": 1.86, "structure_Å": "Ir 0.00 0.00 0.00; Cl 0.14 0.15 2.25; Cl -2.23 0.23 -0.04; Cl 2.02 -1.00 -0.23; Cl 1.77 0.76 -3.37; Si 0.43 1.23 -1.95; H 1.08 1.93 -0.79; H -0.19 -0.33 -1.65; Cl -1.08 2.30 -2.73"}], "lowest_complexes_found": [{"what": "an intermediate with both the old and the new bonds", "enthalpy_over_the_free_reactants_at_298_K_kJ_mol": {"ωB97M-V": -67.6, "PW6B95-D3(BJ)": -70.4, "PBE0-D3(BJ)": -83.2, "r²SCAN-D4": -86.1, "range": "18.5 kJ/mol, 24% of their mean size", "signs": "agree"}, "entropy_at_298_K_J_mol_K": -177.5, "parting": ["Si–H 1.67 Å, order 0.52"], "forming": ["Ir–Si 2.31 Å, order 0.67", "Ir–H 1.73 Å, order 0.41"], "other_bonds_between_the_two": ["Ir–H 1.95 Å, order 0.23"], "charge_on_the_first_reactants_atoms_e": -0.28, "spin_on_them": 1.77}, {"what": "the reactants' complex", "enthalpy_over_the_free_reactants_at_298_K_kJ_mol": {"ωB97M-V": -67.3, "PBE0-D3(BJ)": -60.7, "r²SCAN-D4": -53.0, "range": "14.3 kJ/mol, 24% of their mean size", "signs": "agree"}, "entropy_at_298_K_J_mol_K": -166.4, "parting": ["Si–H 1.46 Å, order 0.95"], "forming": ["Ir–Si 3.64 Å, order 0.00", "Ir–H 3.94 Å, order 0.00"], "other_bonds_between_the_two": ["Ir–Cl 2.39 Å, order 0.47", "Cl–Si 2.98 Å, order 0.17"], "charge_on_the_first_reactants_atoms_e": -0.21, "spin_on_them": 1.96}]}], "rates": {"caution": "Some of these results are doubtful; see the notes after them.", "°C": [100, 200, 300, 400], "log10_rate_constant_cm3_per_molecule_and_s": {"ωB97M-V": [-10.1, -11.1, -11.7, -12.2], "PW6B95-D3(BJ)": [-10.7, -11.6, -12.2, -12.6], "PBE0-D3(BJ)": [-10.7, -11.6, -12.2, -12.6], "r²SCAN-D4": [-11.5, -12.3, -12.8, -13.1], "CCSD(T)": [-12.3, -12.9, -13.2, -13.5], "range": [2.2, 1.8, 1.5, 1.3]}, "ωB97M-V_log10_chance_per_collision": [-0.5, -1.5, -2.2, -2.7], "ωB97M-V_limited_at_300_°C_by": "a saddle", "ωB97M-V_tunnelling_factor_at_the_highest_saddle": [1.0, 1.0, 1.0, 1.0], "notes_on_the_results": {"caution": ["The other search's path has no rate, and may lie lower, so the real rate may be far higher than the one given."]}}, "doubts": ["A single product has to lose its energy in collisions, so at a reactor's low pressure the rate can be far lower, or the product may fall apart in another way.", "An open 5d shell has strong spin–orbit coupling, which is left out, and can move these energies by tens of kJ/mol.", "Some of these results are doubtful; see the notes after them."], "notes_on_the_results": {"caution": ["No singlet minimum was found for IrH(SiHCl2)Cl3. In ωB97X-D3(BJ) every such start rearranged, the best to a form at least 153 kJ/mol lower, in which a new Cl–Si bond has formed. So the values below are for a high-lying triplet, and not for what the pair would really form."], "doubts": ["In ωB97X-D3(BJ) IrH(SiHCl2)Cl3 has a singlet form at least 153 kJ/mol lower, in which a new Cl–Si bond has formed, so it may not last.", "A complex didn't converge in PW6B95-D3(BJ).", "Its highest saddle lies below the free reactants in electronic energy, where transition-state theory overstates the rate. No barrier was sought on the way into the complex before it.", "The other search's path has no rate, and may lie lower, so the real rate may be far higher than the one given."]}, "run_times": ["search over shapes, conformers and spins, with the learned potential OrbMol-v2, 3 runs (4 to 9 atoms): 13 to 48 s each on 4 vCPUs (AMD EPYC, Intel Xeon).", "ωB97X-D3(BJ) relaxations and vibrations, and single points in four functionals, in PySCF (4 atoms): 2,136 s on 16 vCPUs (AMD EPYC).", "ωB97X-D3(BJ) relaxations and vibrations, and single points in four functionals, in PySCF (5 atoms): 66 s on 4 vCPUs (AMD EPYC).", "ωB97X-D3(BJ) relaxations and vibrations, and single points in four functionals, in PySCF (9 atoms): 3,408 s on 8 vCPUs (AMD EPYC).", "search for a reaction's path, with the learned potential OrbMol-v2, 2 runs (9 atoms): 137 to 229 s each on 16 vCPUs (AMD EPYC).", "ωB97X-D3(BJ) saddle search and vibrations, and single points in four functionals, in PySCF, 2 runs (9 atoms): 3,867 to 5,969 s each on 8 vCPUs (AMD EPYC).", "ωB97X-D3(BJ) relaxation of a complex, its vibrations, and single points in four functionals, in PySCF, 3 runs (9 atoms): 2,025 to 6,074 s each on 8 vCPUs (AMD EPYC).", "CCSD(T) in a triple-zeta basis, and MP2 in that and a quadruple-zeta one, in PySCF, 3 runs (9 atoms): 12,240 to 14,559 s each on 32 vCPUs (AMD EPYC, Intel Xeon).", "ωB97X-D3(BJ) single points along a path, and a saddle search from its top, in PySCF (9 atoms): 9,889 s on 8 vCPUs (AMD EPYC).", "CCSD(T) in a triple-zeta basis, and MP2 in that and a quadruple-zeta one, in PySCF (4 atoms): 628 s on 8 vCPUs (AMD EPYC).", "CCSD(T) in a triple-zeta basis, and MP2 in that and a quadruple-zeta one, in PySCF (5 atoms): 63 s on 4 vCPUs (AMD EPYC)."]}